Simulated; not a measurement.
{"formula": "ZrMn4Pt15", "space_group": "P4/mmm", "property": "magnetic ground state among collinear orders", "method": {"name": "r²SCAN", "program": "dft", "known_error": "On metals of V to Ni other than oxides and halides in our tests, it told rightly whether a magnet has a net moment or is an antiferromagnet in 82 of 96, made strong magnets' net moments 14% too large on average, and gave moments to 13 of 22 that have no magnetic order. Its competing phases and elements may have used any of our builds. Put on one zero, their energies agreed within 0.13 meV per atom in nine of ten, but about one magnetic run in fifty ended in another state."}, "notes": ["The moments are spins alone, and a site's is that within a sphere whose radius is about 0.4 of its atom's shortest bond.", "A label such as Mn1 counts that element's sites, in the structure's order.", "The values with spin–orbit coupling rest on a further run, with no atom moved and the spins started along c. All the others leave it out.", "The polarisation is averaged over about 0.1 eV.", "Moments that are too large can reverse the polarisation's sign, as they do in iron.", "In our tests r²SCAN made most magnetic metals' net moments too large, a few by over half. A weak moment can be several times too large, and even a large one may not be real."], "caution": "Some of these results are doubtful; see the notes after them.", "structure": {"cell": {"a": 3.936, "c": 19.647}, "sites": [["Zr", "1a", 0, 0, 0], ["Mn", "2g", 0, 0, 0.205], ["Mn", "2g", 0, 0, 0.4012], ["Pt", "1c", 0.5, 0.5, 0], ["Pt", "2e", 0, 0.5, 0.5], ["Pt", "2h", 0.5, 0.5, 0.203], ["Pt", "2h", 0.5, 0.5, 0.4012], ["Pt", "4i", 0, 0.5, 0.1034], ["Pt", "4i", 0, 0.5, 0.3025]], "relaxed_in": "r²SCAN", "starting_structure": "a guess, made by putting other elements into a known structure and scaling its cell"}, "values": {"magnetic_order": "ferromagnetic", "kind_of_order_is_decided_in_this_method": true, "net_moment_μB_per_formula_unit": 18.6, "magnetisation_T": 0.71, "site_moments_μB": {"Mn1": 4.12, "Mn2": 4.06, "Pt1": 0.05, "Pt2": 0.23, "Pt3": 0.16, "Pt4": 0.22, "Pt5": 0.1, "Pt6": 0.22}, "spin_polarisation_at_fermi_level_percent": 21, "with_spin_orbit": {"sizes_of_spin_moments_μB": {"Mn": 4.08, "Pt": {"from": 0.04, "to": 0.2}}, "net_spin_moment_μB_per_formula_unit": 18.29}, "without_it_on_the_same_k_points": {"sizes_of_spin_moments_μB": {"Mn": 4.09, "Pt": {"from": 0.04, "to": 0.21}}, "net_spin_moment_μB_per_formula_unit": 18.38}, "list_of_orders": [{"order": "parallel spins", "energy_meV_per_magnetic_atom": 0}, {"order": "spins opposed in none of the Mn1–Mn2 pairs at 3.86 Å, none of the Mn2–Mn2 pairs at 3.88 Å, none of the Mn1–Mn1 pairs at 3.94 Å and all at 8.06 Å", "energy_meV_per_magnetic_atom": 6.4}, {"order": "spins opposed in none of the Mn1–Mn2 pairs at 3.86 Å, all of the Mn2–Mn2 pairs at 3.88 Å, none of the Mn1–Mn1 pairs at 3.94 Å and none at 8.06 Å", "energy_meV_per_magnetic_atom": 24}, {"order": "spins opposed in all of the Mn1–Mn2 pairs at 3.86 Å, none of the Mn2–Mn2 pairs at 3.88 Å, none of the Mn1–Mn1 pairs at 3.94 Å and none at 8.06 Å", "energy_meV_per_magnetic_atom": 27}]}, "ground_state": {"method": "r²SCAN", "program": "dft", "energy_above_hull_meV_per_atom": 4}, "notes_on_the_results": {"notes": ["By their coarse meshes of k-points, the list's energies can be several meV off.", "This is the lowest state found from 25 collinear starts. The list's distances and energies, per Mn, are from rougher runs with fewer k-points, on the structure relaxed from parallel spins. With the full k-points, and relaxed only where that promised a gain, the best other state lies 5.7 meV per Mn higher. The list leaves out further states, from +26 up."]}}